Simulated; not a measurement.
{"material": "Fm-3m PbS(100) on Fd-3m MgAl₂O₄(100)", "family": "junctions of semiconductors and insulators", "design": {"substrate": "MgAl2O4", "film": "PbS", "fit": 1}, "method": "One abrupt interface between two stoichiometric slabs in vacuum, at 0 K, with the film strained to the substrate. Indices are on the axes of each space group's standard setting. Each crystal was relaxed beforehand in r²SCAN+rVV10 in VASP. The learned potential PET-MAD ranked its faces and endings, and with D3 chose the arrangement, and but for magnetic metals and some other magnets set the film's thinning and inner displacements and each slab's far face, which DFT holds as they are. r²SCAN+rVV10 in our DFT code (PAW, 480 eV, dipole correction) relaxed up to 6 Å on each side of the interface, and the same atoms of each slab alone, for up to three pairs of endings. The values are those of the pair with the highest work of separation less the cost of its two cuts, which is the potential's less what the bare slabs gain in DFT. That pair's bare substrate is then looked up in a table, made once beforehand, of the slabs that this library's calculations relaxed for the same cut of that face. The lowest in the same cell and on the same k-mesh is taken, unless one on another mesh, or in a smaller cell that tiles this one, is clearly lower. Any with more paired anions is passed over. The table's slab is run as it stands, in this cell and on this k-mesh, and here it's 0.81 J/m² lower than the search's own. So the work of separation, the substrate's bare levels and the dipole are that slab's. The bare film is the search's own, and may not be its lowest. The film is then joined to that slab again, as it is wherever under 0.5 J/m² of work is left. On that build the new cell ends within 0.05 J/m² of the first, so the first is reported, with none of its values from that build. The field that carries the joined cell's band edges to the interface is still fitted with the search's own slab. Band edges are those of the unstrained bulk crystals in HSE06, plus any spin–orbit shift, lined up by the atoms' potentials in each slab's middle, and followed to the interface along any field there. The spin–orbit shifts of PbS are HSE06's own, on that build. They're how far the whole zone's edges move, against the mean potential, when the coupling is turned on.", "check_against_measurements": {"summary": "The valence offsets were compared with published measurements on 103 pairs, whatever face was measured, and the conduction offsets on 40, many of them derived from measured gaps. They were 0.91 and 0.93 eV off (root mean square). Half of the valence offsets were within 0.38 eV, but 19 missed by over 1 eV, and the worst by 3.9 eV. Sorted afterwards, those with a face that is said to be made neutral by a partly filled plane, or with a warning of a field, did no better than predicting no change, and those with a gap of over 6 eV were about 1.2 eV off. The work and the dipole are unchecked. About a fifth of the library was added after this comparison: most of its magnets, ordered alloys and semimetals, every crystal of over 24 atoms, and those with Pr, Nd or a noble gas.", "properties": {"valence offset": {"bar": "missed, with a mean error in a change of 0.92 eV, against a bar of 0.35 and 1.76 for predicting no change", "least_change_taken_as_resolved": "0.95 eV"}, "conduction offset": {"bar": "missed, with a mean error in a change of 0.70 eV, against a bar of 0.35 and 1.42 for predicting no change", "least_change_taken_as_resolved": "0.95 eV"}}}, "known_limit": "Our DFT code often warns that a k-mesh, which is shifted off Γ, lacks the crystal's symmetry. For 107 bulk crystals with that warning, the HSE06 gaps were within 0.1 eV of VASP's. Its effect on the slabs is untested.", "warnings": ["Nothing tests how far the two crystals would react in time, or whether this interface could be grown. Other faces, endings or oxygen contents can give very different values."], "caution": "Some of these results are doubtful; see the notes after them.", "substrate": {"formula": "MgAl2O4", "space_group": "Fd-3m", "lattice_lengths_A": [8.062, 8.062, 8.062], "face": "(100)", "cells_in_the_ending": 1, "outer_planes_before_relaxing": "AlO₂, Mg at 1.1 Å, Al₂O₄ at 2.1 Å (the cut goes through a plane of Al₂O₄, and leaves it partly filled, with AlO₂)", "on_the_relaxed_bare_face": "each element's outermost atom lies at a depth of 0.0 Å for O, 1.0 Å for Al and 1.2 Å for Mg", "hse06_gap_eV": 7.27, "r2scan_rvv10_gap_without_spin_orbit_coupling_eV": 6.22, "spin_orbit_coupling_included": false, "bare_ionisation_energy_eV": 8.99, "bare_electron_affinity_eV": 1.72}, "film": {"formula": "PbS", "space_group": "Fm-3m", "lattice_lengths_A": [5.944, 5.944, 5.944], "face": "(100)", "cells_in_the_ending": 1, "outer_planes_before_relaxing": "PbS, PbS at 3.0 Å", "on_the_relaxed_bare_face": "each element's outermost atom lies at a depth of 0.0 Å for Pb and 0.1 Å for S", "note": "The lattice lengths are the unstrained crystal's, and the bare levels the strained film's.", "hse06_gap_eV": 0.3, "r2scan_rvv10_gap_without_spin_orbit_coupling_eV": 0.59, "spin_orbit_coupling_included": true, "bare_ionisation_energy_eV": 4.16, "bare_electron_affinity_eV": 3.86}, "fit": "2 cells of PbS(100) on 1 of MgAl₂O₄(100), with [010] along [011], in 32.5 Å² and 95 atoms; the film is strained by −4.1% and −4.1% in the plane and +1.2% along its normal", "values": {"valence_offset_eV": null, "conduction_offset_eV": null, "work_of_separation_J_per_m2": null, "shortest_distance_across_A": null, "interface_dipole_eV": null, "alignment": null}, "standard_errors": {"valence_offset_eV": null, "conduction_offset_eV": null, "shortest_distance_across_A": null, "interface_dipole_eV": null}, "definitions": {"valence_offset_eV": "The film's valence edge less the substrate's.", "conduction_offset_eV": "The film's conduction edge less the substrate's.", "work_of_separation_J_per_m2": "The energy to part the interface into two relaxed slabs, with the film still strained.", "shortest_distance_across_A": "The shortest distance between an atom of the substrate and one of the film.", "interface_dipole_eV": "How far joining raises the film's levels against the substrate's, from where a common vacuum level puts them.", "standard_errors": "Rough allowances for tied endings or joined cells, a field in a slab, charge in r²SCAN's bands or a semimetal's gap on the k-mesh. They aren't statistical, and leave out the method's own error."}, "search": ["MgAl₂O₄ ends, before relaxing and in one cell of its face, in AlO₂, Mg at 1.1 Å, Al₂O₄ at 2.1 Å (the cut goes through a plane of Al₂O₄, and leaves it partly filled, with AlO₂)", "PbS ends, before relaxing and in one cell of its face, in PbS, PbS at 3.0 Å"], "other_endings": [], "bonding": null, "structure": {"cell_A": [[5.7, 0.0, 0.0], [0.0, 5.7, 0.0], [0.0, 0.0, 56.0]], "symbols": "O Al O Mg O O Al Al O O Mg O O Al Al O O Mg O O Al Al O O Mg O O Al Al O O Mg O O Al Al O O Mg O O Al Al O O Mg O O Al Al O O Mg O O Al Al O O Mg O Al O Pb S Pb S Pb S Pb S Pb S Pb S Pb S Pb S Pb S Pb S Pb S Pb S Pb S Pb S Pb S Pb S", "substrate_atoms": 63, "positions_from_the_learned_potential_A": [[1.28, 3.2, 6.83], [5.66, 3.94, 7.46], [4.09, 4.57, 7.38], [2.75, 3.1, 8.0], [5.61, 1.12, 9.07], [0.09, 4.37, 9.21], [4.18, 5.61, 9.11], [1.35, 0.05, 9.44], [2.71, 4.44, 9.45], [2.79, 1.27, 9.18], [0.01, 2.7, 10.24], [1.56, 0.08, 11.24], [4.09, 0.01, 11.12], [2.87, 1.45, 11.27], [2.83, 4.28, 11.29], [4.12, 2.85, 11.37], [1.57, 2.84, 11.39], [5.64, 5.7, 12.29], [2.85, 4.12, 13.18], [2.85, 1.58, 13.18], [1.43, 2.85, 13.29], [4.28, 2.85, 13.29], [0.0, 1.58, 13.4], [5.7, 4.12, 13.4], [2.85, -0.0, 14.3], [4.43, 2.85, 15.2], [1.27, 2.85, 15.2], [-0.0, 4.28, 15.31], [-0.0, 1.43, 15.31], [1.27, -0.0, 15.41], [4.43, -0.0, 15.41], [2.85, 2.85, 16.31], [5.7, 1.27, 17.21], [5.7, 4.43, 17.21], [4.28, -0.0, 17.32], [1.43, -0.0, 17.32], [2.85, 4.43, 17.43], [2.85, 1.27, 17.43], [5.7, 2.85, 18.33], [1.58, -0.0, 19.23], [4.12, -0.0, 19.23], [2.85, 1.43, 19.34], [2.85, 4.28, 19.34], [4.12, 2.85, 19.44], [1.58, 2.85, 19.44], [0.0, 5.65, 20.33], [2.85, 4.12, 21.25], [2.86, 1.58, 21.24], [1.43, 2.86, 21.35], [4.27, 2.85, 21.34], [5.7, 1.58, 21.38], [5.69, 4.09, 21.51], [2.94, 5.7, 22.35], [4.42, 2.77, 23.35], [1.27, 2.77, 23.26], [5.64, 4.23, 23.47], [0.0, 1.35, 23.18], [1.34, 0.02, 23.49], [4.53, 0.01, 23.43], [2.79, 2.6, 24.51], [0.29, 4.32, 25.27], [1.63, 5.45, 25.26], [2.12, 1.31, 25.77], [0.15, 0.16, 49.17], [0.16, 3.01, 49.03], [0.16, 3.02, 46.23], [0.16, 0.16, 46.33], [0.15, 0.17, 43.12], [0.15, 3.02, 43.12], [0.15, 3.02, 40.11], [0.15, 0.17, 40.11], [0.15, 0.17, 37.1], [0.15, 3.02, 37.1], [0.15, 3.02, 34.09], [0.15, 0.17, 34.09], [0.16, 0.15, 31.02], [0.15, 3.0, 31.19], [0.04, 3.46, 27.31], [0.23, 0.25, 28.22], [3.0, 3.01, 49.17], [3.01, 0.16, 49.03], [3.01, 0.17, 46.23], [3.01, 3.01, 46.33], [3.0, 3.02, 43.12], [3.0, 0.17, 43.12], [3.0, 0.17, 40.11], [3.0, 3.02, 40.11], [3.0, 3.02, 37.1], [3.0, 0.17, 37.1], [3.0, 0.17, 34.09], [3.0, 3.02, 34.09], [3.01, 3.04, 31.23], [3.0, 0.14, 31.16], [2.88, 0.93, 27.93], [3.01, 4.14, 26.58]], "relaxed_positions_A": [[1.28, 3.2, 6.83], [5.66, 3.94, 7.46], [4.09, 4.57, 7.38], [2.75, 3.1, 8.0], [5.61, 1.12, 9.07], [0.09, 4.37, 9.21], [4.18, 5.61, 9.11], [1.35, 0.05, 9.44], [2.71, 4.44, 9.45], [2.79, 1.27, 9.18], [0.01, 2.7, 10.24], [1.56, 0.08, 11.24], [4.09, 0.01, 11.12], [2.87, 1.45, 11.27], [2.83, 4.28, 11.29], [4.12, 2.85, 11.37], [1.57, 2.84, 11.39], [5.64, 5.7, 12.29], [2.85, 4.12, 13.18], [2.85, 1.58, 13.18], [1.43, 2.85, 13.29], [4.28, 2.85, 13.29], [0.0, 1.58, 13.4], [5.7, 4.12, 13.4], [2.85, 0.0, 14.3], [4.43, 2.85, 15.2], [1.27, 2.85, 15.2], [0.0, 4.28, 15.31], [0.0, 1.43, 15.31], [1.27, 0.0, 15.41], [4.43, 0.0, 15.41], [2.85, 2.85, 16.31], [5.7, 1.27, 17.21], [5.7, 4.43, 17.21], [4.28, 0.0, 17.32], [1.43, 0.0, 17.32], [2.85, 4.43, 17.43], [2.85, 1.27, 17.43], [5.7, 2.85, 18.33], [1.58, 0.0, 19.23], [4.12, 0.0, 19.23], [2.85, 1.43, 19.34], [2.85, 4.28, 19.34], [4.12, 2.85, 19.44], [1.58, 2.85, 19.44], [-0.0, 5.65, 20.34], [2.85, 4.12, 21.26], [2.86, 1.57, 21.24], [1.43, 2.86, 21.36], [4.27, 2.85, 21.36], [5.7, 1.57, 21.39], [5.69, 4.09, 21.51], [2.93, 5.7, 22.39], [4.41, 2.77, 23.35], [1.27, 2.76, 23.26], [5.64, 4.23, 23.49], [0.0, 1.34, 23.19], [1.33, 0.01, 23.52], [4.53, 0.0, 23.43], [2.79, 2.63, 24.54], [0.3, 4.28, 25.28], [1.59, 5.46, 25.33], [2.16, 1.31, 25.77], [0.15, 0.16, 49.05], [0.16, 3.01, 48.91], [0.16, 3.02, 46.1], [0.16, 0.16, 46.2], [0.15, 0.17, 43.0], [0.15, 3.02, 43.0], [0.15, 3.02, 39.99], [0.15, 0.17, 39.99], [0.15, 0.17, 36.98], [0.15, 3.02, 36.98], [0.15, 3.02, 33.97], [0.15, 0.17, 33.97], [0.14, 0.19, 30.95], [0.15, 3.03, 31.01], [0.08, 3.46, 27.39], [0.21, 0.32, 28.09], [3.0, 3.01, 49.05], [3.01, 0.16, 48.91], [3.01, 0.16, 46.1], [3.01, 3.01, 46.2], [3.0, 3.02, 43.0], [3.0, 0.17, 43.0], [3.0, 0.17, 39.99], [3.0, 3.02, 39.99], [3.0, 3.02, 36.98], [3.0, 0.17, 36.98], [3.0, 0.17, 33.97], [3.0, 3.02, 33.97], [3.0, 3.06, 31.11], [2.99, 0.14, 31.03], [2.91, 0.97, 27.96], [2.98, 4.13, 26.65]], "largest_force_eV_per_A": 0.033}, "notes_on_the_results": {"warnings": ["MgAl₂O₄'s bare levels, and so the dipole, are those of its partly filled plane, and may be far from a real surface's. So may the line-up, where the crystals hardly bond.", "Spin–orbit coupling may close or invert PbS's gap, so its edges may be out by a few tenths of an eV.", "The joined cell has rearranged, moving an atom of S in PbS by 1.7 Å, and another search could end elsewhere.", "Alone, the slab of MgAl₂O₄ has rearranged, moving an atom of O by 2.8 Å. Its bare levels are that slab's, and the work is measured against it.", "The two joined cells are within 0.1 J/m² of each other, so either may form. The standard errors allow half of the differences between their values.", "The comparison with measurements had each search's own bare slabs and joined cell, so it doesn't test a work that is found this way.", "The comparison with measurements had no search of the whole zone, and took every spin–orbit shift from r²SCAN, so it doesn't test how the edges of PbS are found here."], "why_null": "Values of valence_offset_eV, conduction_offset_eV, work_of_separation_J_per_m2, shortest_distance_across_A, interface_dipole_eV, alignment and bonding that aren't known to be sound are left out."}, "run_times": ["structure search with the learned potential PET-MAD and D3 (95 atoms): 209 s on 16 vCPUs (Intel Xeon).", "r²SCAN+rVV10 potentials and edges of a bulk crystal in our DFT code, 2 runs (2 to 14 atoms): 4 to 5 s each on 16 vCPUs (AMD EPYC).", "HSE06 band edges of a bulk crystal in our DFT code, 2 runs (2 to 14 atoms): 8 to 11 s each on 16 vCPUs (AMD EPYC, Intel Xeon).", "r²SCAN+rVV10 relaxation of a slab in our DFT code, 3 runs (32 to 95 atoms): 44 to 565 s each on 16 vCPUs (Intel Xeon).", "r²SCAN+rVV10 single point of a slab in our DFT code, 3 runs (32 to 95 atoms): 14 to 76 s each on 16 vCPUs (AMD EPYC, Intel Xeon).", "r²SCAN+rVV10 single point of the table's slab in our DFT code (63 atoms): 21 s on 16 vCPUs (AMD EPYC).", "r²SCAN+rVV10 single point of a slab in our DFT code, 4 runs (32 to 95 atoms): 34 to 243 s each on 8 vCPUs (AMD EPYC, Intel Xeon).", "potentials and band edges of a bulk crystal in our DFT code, in r²SCAN+rVV10, 2 runs (2 to 14 atoms): 7 to 9 s each on 16 vCPUs (AMD EPYC, Intel Xeon).", "search of a film's placings with the learned potential PET-MAD and D3 (95 atoms): 71 s on 16 vCPUs (Intel Xeon).", "r²SCAN+rVV10 relaxation of a slab in our DFT code (95 atoms): 351 s on 16 vCPUs (Intel Xeon).", "HSE06 band edges of MgAl₂O₄, at listed points and over the zone, in our DFT code (14 atoms): 17 s on 16 vCPUs (AMD EPYC).", "HSE06 band edges of PbS, at listed points and over the zone, in our DFT code (2 atoms): 9 s on 16 vCPUs (AMD EPYC).", "HSE06 band edges of PbS over the zone, without and with spin–orbit coupling, each started from r²SCAN, in our DFT code (2 atoms): 54 s on 16 vCPUs (Intel Xeon)."]}